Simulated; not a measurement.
{"series": "Reactions with H2S in the gas: oxidative addition, by its S–H", "what_changes": "the precursor, which may be a fragment of one or the product of its earlier exchanges, and may never have been made", "about": "These values are gathered from the members' own records, and the series may have further members that aren't given here. A pair of members is compared in the methods that have both. The methods disagree on it if two put it in opposite orders, each by more than any stated margin, and it's otherwise too close to tell if one is within that margin. Signs are counted likewise. A percentage is null where the mean size is within the margin. Agreement between methods doesn't show that they're right.", "quantities": [{"quantity": "the reaction's enthalpy at 298 K, in kJ/mol", "methods_and_checks": ["Single points in def2-TZVPD in PySCF, on ωB97X-D3(BJ) structures (or in a few cases ωB97X-V's) that the learned potential OrbMol-v2 proposed, with harmonic thermal terms. Each is one reaction of free molecules in the gas, which was listed by rule, and the pair may react faster in another way. Against measurements on small molecules, ωB97M-V missed three of our five marks. Its reaction enthalpies are off by 7 kJ/mol on average (8%) in 27 cases with no transition metal, which passed, and by 20 (24%) in 14 with one, which missed. Its 16 rates of abstraction are off threefold on average, which passed. Its 12 other rates are off twentyfold, and their changes between like cases by 106%, which missed. The worst are its only two of transition metals: Ti(NMe2)4 with NH3 is ten million times too slow, for no known reason, and Fe(CO)4 with H2, which changes spin, 20,000 times too fast. Its 20 activation energies are off by 7 kJ/mol (42%), which missed. In that order CCSD(T), which lacks that Ti case, is off by 6%, 16%, elevenfold, eightfold and 21%. Four more cases have no calculated rate. Nearly all the rates are of silanes and germanes, and none is of Mo, W, Ru, Rh or Ir, nor of an exchange between centres, a silylation, an addition to an oxo or a transfer of O."], "members": [{"member": "Ir(MeCp) + H2S → IrH(MeCp)(SH) (MeCp is methylcyclopentadienyl, C6H7) (Ir(MeCp) as a triplet)", "note": "Its own record has doubts.", "ωB97M-V": -357.8, "PW6B95-D3(BJ)": -364.3, "PBE0-D3(BJ)": -370.3, "r²SCAN-D4": -376.7}, {"member": "Ir(acac)(CO) + H2S → IrH(acac)(SH)(CO) (acac is acetylacetonate, C5H7O2)", "note": "Its own record has doubts.", "ωB97M-V": -200.1, "PW6B95-D3(BJ)": -194.7, "PBE0-D3(BJ)": -207.0, "r²SCAN-D4": -214.2}, {"member": "Ir(acac)(CO)2 + H2S → IrH(acac)(SH)(CO)2 (acac is acetylacetonate, C5H7O2)", "note": "Its own record has doubts.", "ωB97M-V": -24.2, "PW6B95-D3(BJ)": -10.7, "PBE0-D3(BJ)": -21.5, "r²SCAN-D4": -27.7}, {"member": "Mo(CO)5 + H2S → MoH(SH)(CO)5", "note": "Its own record has doubts.", "ωB97M-V": -51.1, "PW6B95-D3(BJ)": -31.1, "PBE0-D3(BJ)": -36.3, "r²SCAN-D4": -33.1}, {"member": "MoCl4 + H2S → MoH(SH)Cl4 (MoCl4 as a triplet)", "note": "Its own record has doubts.", "ωB97M-V": 135.4, "PW6B95-D3(BJ)": 105.6, "PBE0-D3(BJ)": 100.8, "r²SCAN-D4": 78.3}, {"member": "Ni(CO)3 + H2S → NiH(SH)(CO)3", "note": "Its own record has doubts.", "ωB97M-V": 43.1, "PW6B95-D3(BJ)": 50.7, "PBE0-D3(BJ)": 43.8, "r²SCAN-D4": 32.2}, {"member": "NiCl2 + H2S → NiH(SH)Cl2 (NiCl2 as a triplet)", "note": "Its own record has doubts.", "ωB97M-V": 186.8, "PW6B95-D3(BJ)": 172.4, "PBE0-D3(BJ)": 164.9, "r²SCAN-D4": 126.7}, {"member": "Pt(CH3)2 + H2S → PtH(CH3)2(SH)", "note": "Its own record has doubts.", "ωB97M-V": -61.6, "PW6B95-D3(BJ)": -56.3, "PBE0-D3(BJ)": -69.7, "r²SCAN-D4": -81.0}, {"member": "Pt(CH3)2(cod) + H2S → PtH(CH3)2(cod)(SH) (cod is 1,5-cyclooctadiene, C8H12)", "note": "Its own record has doubts.", "ωB97M-V": 25.6, "PW6B95-D3(BJ)": 30.9, "PBE0-D3(BJ)": 25.7, "r²SCAN-D4": 21.2}, {"member": "PtCl2(CO) + H2S → PtH(SH)Cl2(CO)", "note": "Its own record has doubts.", "ωB97M-V": -21.5, "PW6B95-D3(BJ)": -19.4, "PBE0-D3(BJ)": -27.5, "r²SCAN-D4": -37.8}, {"member": "PtCl2(CO)2 + H2S → PtH(SH)Cl2(CO)2", "note": "Its own record has doubts.", "ωB97M-V": 98.3, "PW6B95-D3(BJ)": 109.8, "PBE0-D3(BJ)": 106.3, "r²SCAN-D4": 105.8}, {"member": "Rh(C2H4)(acac) + H2S → RhH(C2H4)(acac)(SH) (acac is acetylacetonate, C5H7O2)", "note": "Its own record has doubts.", "ωB97M-V": -99.1, "PW6B95-D3(BJ)": -99.0, "PBE0-D3(BJ)": -111.0, "r²SCAN-D4": -137.5}, {"member": "Rh(C2H4)2(acac) + H2S → RhH(C2H4)2(acac)(SH) (acac is acetylacetonate, C5H7O2)", "note": "Its own record has doubts.", "ωB97M-V": 11.6, "PW6B95-D3(BJ)": 21.0, "PBE0-D3(BJ)": 15.3, "r²SCAN-D4": 5.2}, {"member": "Rh(C2H4)Cp + H2S → RhH(C2H4)Cp(SH) (Cp is cyclopentadienyl, C5H5)", "note": "Its own record has doubts.", "ωB97M-V": -113.6, "PW6B95-D3(BJ)": -110.8, "PBE0-D3(BJ)": -122.6, "r²SCAN-D4": -139.7}, {"member": "Rh(CH2CHCH2)(CO) + H2S → RhH(CH2CHCH2)(SH)(CO)", "note": "Its own record has doubts.", "ωB97M-V": -89.2, "PW6B95-D3(BJ)": -82.2, "PBE0-D3(BJ)": -95.9, "r²SCAN-D4": -116.4}, {"member": "Rh(CH2CHCH2)(CO)2 + H2S → RhH(CH2CHCH2)(SH)(CO)2", "note": "Its own record has doubts.", "ωB97M-V": 11.4, "PW6B95-D3(BJ)": 22.1, "PBE0-D3(BJ)": 12.3, "r²SCAN-D4": 3.9}, {"member": "Rh(EtCp) + H2S → RhH(EtCp)(SH) (EtCp is ethylcyclopentadienyl, C7H9) (Rh(EtCp) as a triplet)", "note": "Its own record has doubts.", "ωB97M-V": -188.3, "PW6B95-D3(BJ)": -200.4, "PBE0-D3(BJ)": -212.1, "r²SCAN-D4": -256.5}, {"member": "Rh(EtCp)(CO) + H2S → RhH(EtCp)(SH)(CO) (EtCp is ethylcyclopentadienyl, C7H9)", "note": "Its own record has doubts.", "ωB97M-V": -151.1, "PW6B95-D3(BJ)": -146.6, "PBE0-D3(BJ)": -158.8, "r²SCAN-D4": -172.1}, {"member": "Rh(Me-amd)(CO) + H2S → RhH(Me-amd)(SH)(CO) (Me-amd is N,N'-dimethylacetamidinate, C4H9N2)", "note": "Its own record has doubts.", "ωB97M-V": -117.0, "PW6B95-D3(BJ)": -116.2, "PBE0-D3(BJ)": -130.3, "r²SCAN-D4": -152.7}, {"member": "Rh(Me-amd)(CO)2 + H2S → RhH(Me-amd)(SH)(CO)2 (Me-amd is N,N'-dimethylacetamidinate, C4H9N2)", "note": "Its own record has doubts.", "ωB97M-V": 10.4, "PW6B95-D3(BJ)": 18.7, "PBE0-D3(BJ)": 9.4, "r²SCAN-D4": -3.8}, {"member": "Rh(acac) + H2S → RhH(acac)(SH) (acac is acetylacetonate, C5H7O2) (Rh(acac) as a triplet)", "note": "Its own record has doubts.", "ωB97M-V": -129.1, "PW6B95-D3(BJ)": -145.1, "PBE0-D3(BJ)": -152.9, "r²SCAN-D4": -203.6}, {"member": "Rh(acac)(CO) + H2S → RhH(acac)(SH)(CO) (acac is acetylacetonate, C5H7O2)", "note": "Its own record has doubts.", "ωB97M-V": -108.8, "PW6B95-D3(BJ)": -106.7, "PBE0-D3(BJ)": -119.8, "r²SCAN-D4": -143.1}, {"member": "RhCl(CO) + H2S → RhH(SH)Cl(CO) (RhCl(CO) as a triplet)", "note": "Its own record has doubts.", "ωB97M-V": -86.1, "PW6B95-D3(BJ)": -99.7, "PBE0-D3(BJ)": -105.2, "r²SCAN-D4": -143.5}, {"member": "RhCl(CO)2 + H2S → RhH(SH)Cl(CO)2", "note": "Its own record has doubts.", "ωB97M-V": -38.0, "PW6B95-D3(BJ)": -34.1, "PBE0-D3(BJ)": -41.7, "r²SCAN-D4": -58.9}, {"member": "RhCl(PF3) + H2S → RhH(SH)Cl(PF3) (RhCl(PF3) as a triplet)", "note": "Its own record has doubts.", "ωB97M-V": -96.3, "PW6B95-D3(BJ)": -106.3, "PBE0-D3(BJ)": -115.1, "r²SCAN-D4": -153.4}, {"member": "RhCl3 + H2S → RhH(SH)Cl3 (RhH(SH)Cl3 as a triplet)", "note": "Its own record has doubts.", "ωB97M-V": 19.3, "PW6B95-D3(BJ)": -3.6, "PBE0-D3(BJ)": -20.8, "r²SCAN-D4": -46.7}, {"member": "RhCp + H2S → RhHCp(SH) (Cp is cyclopentadienyl, C5H5) (RhCp as a triplet)", "note": "Its own record has doubts.", "ωB97M-V": -176.2, "PW6B95-D3(BJ)": -189.4, "PBE0-D3(BJ)": -200.5, "r²SCAN-D4": -246.1}, {"member": "RhCp(CO) + H2S → RhHCp(SH)(CO) (Cp is cyclopentadienyl, C5H5)", "note": "Its own record has doubts.", "ωB97M-V": -146.4, "PW6B95-D3(BJ)": -141.8, "PBE0-D3(BJ)": -154.5, "r²SCAN-D4": -170.0}, {"member": "RhH(CO)3 + H2S → RhH2(SH)(CO)3", "note": "Its own record has doubts.", "ωB97M-V": -11.8, "PW6B95-D3(BJ)": 1.5, "PBE0-D3(BJ)": -10.2, "r²SCAN-D4": -20.6}, {"member": "Ru(C6H6) + H2S → RuH(C6H6)(SH) (C6H6 is benzene, C6H6) (Ru(C6H6) as a triplet)", "note": "Its own record has doubts.", "ωB97M-V": -218.1, "PW6B95-D3(BJ)": -224.2, "PBE0-D3(BJ)": -230.8, "r²SCAN-D4": -263.1}, {"member": "Ru(CO)3 + H2S → RuH(SH)(CO)3", "note": "Its own record has doubts.", "ωB97M-V": -199.7, "PW6B95-D3(BJ)": -185.7, "PBE0-D3(BJ)": -194.0, "r²SCAN-D4": -201.4}, {"member": "Ru(CO)4 + H2S → RuH(SH)(CO)4", "note": "Its own record has doubts.", "ωB97M-V": -129.6, "PW6B95-D3(BJ)": -103.8, "PBE0-D3(BJ)": -112.3, "r²SCAN-D4": -113.1}, {"member": "Ru(PhEt) + H2S → RuH(PhEt)(SH) (PhEt is ethylbenzene, C8H10) (Ru(PhEt) as a triplet)", "note": "Its own record has doubts.", "ωB97M-V": -227.2, "PW6B95-D3(BJ)": -233.7, "PBE0-D3(BJ)": -239.3, "r²SCAN-D4": -269.8}, {"member": "Ru(chd)(CO)2 + H2S → RuH(chd)(SH)(CO)2 (chd is 1,3-cyclohexadiene, C6H8)", "note": "Its own record has doubts.", "ωB97M-V": -77.9, "PW6B95-D3(BJ)": -67.6, "PBE0-D3(BJ)": -73.0, "r²SCAN-D4": -74.1}, {"member": "Ru(cymene) + H2S → RuH(cymene)(SH) (cymene is p-cymene, C10H14) (Ru(cymene) as a triplet)", "note": "Its own record has doubts.", "ωB97M-V": -236.4, "PW6B95-D3(BJ)": -241.9, "PBE0-D3(BJ)": -249.1, "r²SCAN-D4": -279.8}, {"member": "Ru(dmbd)(CO)2 + H2S → RuH(dmbd)(SH)(CO)2 (dmbd is 2,3-dimethylbutadiene, C6H10)", "note": "Its own record has doubts.", "ωB97M-V": -81.9, "PW6B95-D3(BJ)": -69.8, "PBE0-D3(BJ)": -75.5, "r²SCAN-D4": -77.3}, {"member": "TaHCp2 + H2S → TaH2Cp2(SH) (Cp is cyclopentadienyl, C5H5) (TaHCp2 as a triplet)", "note": "Its own record has doubts.", "ωB97M-V": -162.5, "PW6B95-D3(BJ)": -176.5, "PBE0-D3(BJ)": -169.1, "r²SCAN-D4": -166.2}, {"member": "W(CO)5 + H2S → WH(SH)(CO)5", "note": "Its own record has doubts.", "ωB97M-V": -91.8, "PW6B95-D3(BJ)": -67.2, "PBE0-D3(BJ)": -70.8, "r²SCAN-D4": -61.9}, {"member": "WCp2 + H2S → WHCp2(SH) (Cp is cyclopentadienyl, C5H5) (WCp2 as a triplet)", "note": "Its own record has doubts.", "ωB97M-V": -187.1, "PW6B95-D3(BJ)": -201.3, "PBE0-D3(BJ)": -195.8, "r²SCAN-D4": -194.0}], "agreement": {"margin": 4.0, "all methods": {"on_each_member's_sign": {"agree": 35, "disagree": 1, "too_close_to_tell": 3}, "on_each_pair's_order": {"agree": 682, "disagree": 36, "too_close_to_tell": 23}}, "PW6B95-D3(BJ) against ωB97M-V": {"on_each_member's_sign": {"agree": 37, "disagree": 0, "too_close_to_tell": 2}, "on_each_pair's_order": {"agree": 707, "disagree": 12, "too_close_to_tell": 22}, "mean_difference": 1.03, "mean_absolute_difference_as_percent_of_the_mean_size": 9.3, "mean_absolute_difference_in_changes_between_members_as_percent_of_their_mean_size": 11.8}, "PBE0-D3(BJ) against ωB97M-V": {"on_each_member's_sign": {"agree": 38, "disagree": 1}, "on_each_pair's_order": {"agree": 705, "disagree": 15, "too_close_to_tell": 21}, "mean_difference": -7.11, "mean_absolute_difference_as_percent_of_the_mean_size": 10.2, "mean_absolute_difference_in_changes_between_members_as_percent_of_their_mean_size": 12.0}, "r²SCAN-D4 against ωB97M-V": {"on_each_member's_sign": {"agree": 36, "disagree": 1, "too_close_to_tell": 2}, "on_each_pair's_order": {"agree": 684, "disagree": 34, "too_close_to_tell": 23}, "mean_difference": -23.7, "mean_absolute_difference_as_percent_of_the_mean_size": 24.6, "mean_absolute_difference_in_changes_between_members_as_percent_of_their_mean_size": 24.8}}}, {"quantity": "the enthalpy of the fastest path's highest saddle over the free reactants at 298 K, in kJ/mol", "methods_and_checks": ["Single points in def2-TZVPD in PySCF, on ωB97X-D3(BJ) structures (or in a few cases ωB97X-V's) that the learned potential OrbMol-v2 proposed, with harmonic thermal terms. Each is one reaction of free molecules in the gas, which was listed by rule, and the pair may react faster in another way. Against measurements on small molecules, ωB97M-V missed three of our five marks. Its reaction enthalpies are off by 7 kJ/mol on average (8%) in 27 cases with no transition metal, which passed, and by 20 (24%) in 14 with one, which missed. Its 16 rates of abstraction are off threefold on average, which passed. Its 12 other rates are off twentyfold, and their changes between like cases by 106%, which missed. The worst are its only two of transition metals: Ti(NMe2)4 with NH3 is ten million times too slow, for no known reason, and Fe(CO)4 with H2, which changes spin, 20,000 times too fast. Its 20 activation energies are off by 7 kJ/mol (42%), which missed. In that order CCSD(T), which lacks that Ti case, is off by 6%, 16%, elevenfold, eightfold and 21%. Four more cases have no calculated rate. Nearly all the rates are of silanes and germanes, and none is of Mo, W, Ru, Rh or Ir, nor of an exchange between centres, a silylation, an addition to an oxo or a transfer of O."], "members": [{"member": "Ir(MeCp) + H2S → IrH(MeCp)(SH) (MeCp is methylcyclopentadienyl, C6H7) (Ir(MeCp) as a triplet)", "note": "Its own record has doubts.", "ωB97M-V": -138.1, "PW6B95-D3(BJ)": -141.2, "PBE0-D3(BJ)": -150.9, "r²SCAN-D4": -152.8}, {"member": "Ir(acac)(CO)2 + H2S → IrH(acac)(SH)(CO)2 (acac is acetylacetonate, C5H7O2)", "note": "Its own record has doubts.", "ωB97M-V": 82.9, "PW6B95-D3(BJ)": 85.9, "PBE0-D3(BJ)": 72.4, "r²SCAN-D4": 63.9}, {"member": "Mo(CO)5 + H2S → MoH(SH)(CO)5", "note": "Its own record has doubts.", "ωB97M-V": -4.5, "PW6B95-D3(BJ)": 4.8, "PBE0-D3(BJ)": -2.1, "r²SCAN-D4": -2.5}, {"member": "MoCl4 + H2S → MoH(SH)Cl4 (MoCl4 as a triplet)", "note": "Its own record has doubts.", "ωB97M-V": 131.5, "PW6B95-D3(BJ)": 106.2, "PBE0-D3(BJ)": 102.4, "r²SCAN-D4": 84.6}, {"member": "Ni(CO)3 + H2S → NiH(SH)(CO)3", "note": "Its own record has doubts.", "ωB97M-V": 96.0, "PW6B95-D3(BJ)": 97.5, "PBE0-D3(BJ)": 88.6, "r²SCAN-D4": 83.3}, {"member": "Pt(CH3)2 + H2S → PtH(CH3)2(SH)", "note": "Its own record has doubts.", "ωB97M-V": -36.3, "PW6B95-D3(BJ)": -36.9, "PBE0-D3(BJ)": -50.8, "r²SCAN-D4": -61.1}, {"member": "Pt(CH3)2(cod) + H2S → PtH(CH3)2(cod)(SH) (cod is 1,5-cyclooctadiene, C8H12)", "note": "Its own record has doubts.", "ωB97M-V": 91.4, "PW6B95-D3(BJ)": 85.5, "PBE0-D3(BJ)": 83.7, "r²SCAN-D4": 81.0}, {"member": "PtCl2(CO) + H2S → PtH(SH)Cl2(CO)", "note": "Its own record has doubts.", "ωB97M-V": -21.9, "PW6B95-D3(BJ)": -20.4, "PBE0-D3(BJ)": -28.8, "r²SCAN-D4": -37.2}, {"member": "PtCl2(CO)2 + H2S → PtH(SH)Cl2(CO)2", "note": "Its own record has doubts.", "ωB97M-V": 158.6, "PW6B95-D3(BJ)": 158.4, "PBE0-D3(BJ)": 147.8, "r²SCAN-D4": 140.8}, {"member": "Rh(C2H4)(acac) + H2S → RhH(C2H4)(acac)(SH) (acac is acetylacetonate, C5H7O2)", "note": "Its own record has doubts.", "ωB97M-V": -91.5, "PW6B95-D3(BJ)": -95.3, "PBE0-D3(BJ)": -108.8, "r²SCAN-D4": -132.5}, {"member": "Rh(C2H4)2(acac) + H2S → RhH(C2H4)2(acac)(SH) (acac is acetylacetonate, C5H7O2)", "note": "Its own record has doubts.", "ωB97M-V": 65.1, "PW6B95-D3(BJ)": 68.3, "PBE0-D3(BJ)": 54.6, "r²SCAN-D4": 38.3}, {"member": "Rh(CH2CHCH2)(CO) + H2S → RhH(CH2CHCH2)(SH)(CO)", "note": "Its own record has doubts.", "ωB97M-V": -80.1, "PW6B95-D3(BJ)": -78.2, "PBE0-D3(BJ)": -93.0, "r²SCAN-D4": -111.8}, {"member": "Rh(CH2CHCH2)(CO)2 + H2S → RhH(CH2CHCH2)(SH)(CO)2", "note": "Its own record has doubts.", "ωB97M-V": 62.0, "PW6B95-D3(BJ)": 68.0, "PBE0-D3(BJ)": 56.1, "r²SCAN-D4": 46.7}, {"member": "Rh(Me-amd)(CO) + H2S → RhH(Me-amd)(SH)(CO) (Me-amd is N,N'-dimethylacetamidinate, C4H9N2)", "note": "Its own record has doubts.", "ωB97M-V": -98.0, "PW6B95-D3(BJ)": -100.5, "PBE0-D3(BJ)": -115.7, "r²SCAN-D4": -135.4}, {"member": "Rh(Me-amd)(CO)2 + H2S → RhH(Me-amd)(SH)(CO)2 (Me-amd is N,N'-dimethylacetamidinate, C4H9N2)", "note": "Its own record has doubts.", "ωB97M-V": 72.2, "PW6B95-D3(BJ)": 72.4, "PBE0-D3(BJ)": 60.0, "r²SCAN-D4": 45.5}, {"member": "Rh(acac) + H2S → RhH(acac)(SH) (acac is acetylacetonate, C5H7O2) (Rh(acac) as a triplet)", "note": "Its own record has doubts.", "ωB97M-V": -96.7, "PW6B95-D3(BJ)": -113.7, "PBE0-D3(BJ)": -122.1, "r²SCAN-D4": -162.7}, {"member": "Rh(acac)(CO) + H2S → RhH(acac)(SH)(CO) (acac is acetylacetonate, C5H7O2)", "note": "Its own record has doubts.", "ωB97M-V": -95.8, "PW6B95-D3(BJ)": -98.3, "PBE0-D3(BJ)": -112.2, "r²SCAN-D4": -132.6}, {"member": "RhCl(CO) + H2S → RhH(SH)Cl(CO) (RhCl(CO) as a triplet)", "note": "Its own record has doubts.", "ωB97M-V": -52.5, "PW6B95-D3(BJ)": -70.0, "PBE0-D3(BJ)": -80.1, "r²SCAN-D4": -116.3}, {"member": "RhCl(CO)2 + H2S → RhH(SH)Cl(CO)2", "note": "Its own record has doubts.", "ωB97M-V": -28.7, "PW6B95-D3(BJ)": -28.9, "PBE0-D3(BJ)": -37.3, "r²SCAN-D4": -52.8}, {"member": "RhCl(PF3) + H2S → RhH(SH)Cl(PF3) (RhCl(PF3) as a triplet)", "note": "Its own record has doubts.", "ωB97M-V": -76.2, "PW6B95-D3(BJ)": -91.0, "PBE0-D3(BJ)": -99.6, "r²SCAN-D4": -133.7}, {"member": "RhCl3 + H2S → RhH(SH)Cl3 (RhH(SH)Cl3 as a triplet)", "note": "Its own record has doubts.", "ωB97M-V": 31.6, "PW6B95-D3(BJ)": 2.9, "PBE0-D3(BJ)": -16.5, "r²SCAN-D4": -58.2}, {"member": "RhCp + H2S → RhHCp(SH) (Cp is cyclopentadienyl, C5H5) (RhCp as a triplet)", "note": "Its own record has doubts.", "ωB97M-V": -77.6, "PW6B95-D3(BJ)": -90.1, "PBE0-D3(BJ)": -105.4, "r²SCAN-D4": -140.1}, {"member": "RhCp(CO) + H2S → RhHCp(SH)(CO) (Cp is cyclopentadienyl, C5H5)", "note": "Its own record has doubts.", "ωB97M-V": -94.2, "PW6B95-D3(BJ)": -96.6, "PBE0-D3(BJ)": -106.2, "r²SCAN-D4": -113.8}, {"member": "RhH(CO)3 + H2S → RhH2(SH)(CO)3", "note": "Its own record has doubts.", "ωB97M-V": 35.1, "PW6B95-D3(BJ)": 42.7, "PBE0-D3(BJ)": 28.7, "r²SCAN-D4": 15.5}, {"member": "Ru(C6H6) + H2S → RuH(C6H6)(SH) (C6H6 is benzene, C6H6) (Ru(C6H6) as a triplet)", "note": "Its own record has doubts.", "ωB97M-V": -79.7, "PW6B95-D3(BJ)": -82.7, "PBE0-D3(BJ)": -91.9, "r²SCAN-D4": -107.1}, {"member": "Ru(CO)4 + H2S → RuH(SH)(CO)4", "note": "Its own record has doubts.", "ωB97M-V": -32.7, "PW6B95-D3(BJ)": -19.7, "PBE0-D3(BJ)": -33.2, "r²SCAN-D4": -39.0}, {"member": "Ru(PhEt) + H2S → RuH(PhEt)(SH) (PhEt is ethylbenzene, C8H10) (Ru(PhEt) as a triplet)", "note": "Its own record has doubts.", "ωB97M-V": -80.1, "PW6B95-D3(BJ)": -83.6, "PBE0-D3(BJ)": -91.2, "r²SCAN-D4": -105.1}, {"member": "Ru(chd)(CO)2 + H2S → RuH(chd)(SH)(CO)2 (chd is 1,3-cyclohexadiene, C6H8)", "note": "Its own record has doubts.", "ωB97M-V": -32.2, "PW6B95-D3(BJ)": -22.5, "PBE0-D3(BJ)": -34.3, "r²SCAN-D4": -35.0}, {"member": "Ru(cymene) + H2S → RuH(cymene)(SH) (cymene is p-cymene, C10H14) (Ru(cymene) as a triplet)", "note": "Its own record has doubts.", "ωB97M-V": -82.4, "PW6B95-D3(BJ)": -85.5, "PBE0-D3(BJ)": -94.7, "r²SCAN-D4": -108.8}, {"member": "Ru(dmbd)(CO)2 + H2S → RuH(dmbd)(SH)(CO)2 (dmbd is 2,3-dimethylbutadiene, C6H10)", "note": "Its own record has doubts.", "ωB97M-V": -38.6, "PW6B95-D3(BJ)": -29.3, "PBE0-D3(BJ)": -40.4, "r²SCAN-D4": -41.6}, {"member": "W(CO)5 + H2S → WH(SH)(CO)5", "note": "Its own record has doubts.", "ωB97M-V": -29.2, "PW6B95-D3(BJ)": -20.2, "PBE0-D3(BJ)": -26.6, "r²SCAN-D4": -23.9}], "agreement": {"margin": 4.0, "all methods": {"on_each_member's_sign": {"agree": 29, "disagree": 2}, "on_each_pair's_order": {"agree": 398, "disagree": 23, "too_close_to_tell": 44}}, "PW6B95-D3(BJ) against ωB97M-V": {"on_each_member's_sign": {"agree": 29, "disagree": 1, "too_close_to_tell": 1}, "on_each_pair's_order": {"agree": 426, "disagree": 2, "too_close_to_tell": 37}, "mean_difference": -2.3, "mean_absolute_difference_as_percent_of_the_mean_size": 10.1, "mean_absolute_difference_in_changes_between_members_as_percent_of_their_mean_size": 12.3}, "PBE0-D3(BJ) against ωB97M-V": {"on_each_member's_sign": {"agree": 29, "disagree": 1, "too_close_to_tell": 1}, "on_each_pair's_order": {"agree": 426, "disagree": 3, "too_close_to_tell": 36}, "mean_difference": -13.1, "mean_absolute_difference_as_percent_of_the_mean_size": 19.0, "mean_absolute_difference_in_changes_between_members_as_percent_of_their_mean_size": 12.7}, "r²SCAN-D4 against ωB97M-V": {"on_each_member's_sign": {"agree": 29, "disagree": 1, "too_close_to_tell": 1}, "on_each_pair's_order": {"agree": 399, "disagree": 21, "too_close_to_tell": 45}, "mean_difference": -27.9, "mean_absolute_difference_as_percent_of_the_mean_size": 40.0, "mean_absolute_difference_in_changes_between_members_as_percent_of_their_mean_size": 27.2}}}]}